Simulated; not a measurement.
{"formula": "Ca2Pd3Al9", "space_group": "Cmcm", "property": "orbital make-up of the electronic states", "method": {"name": "r²SCAN, with Löwdin's projections of the states", "program": "our DFT code", "known_error": "In our tests on 61 crystals, our DFT code and VASP agreed within 0.05 eV on a centre and 1 point on a share nine times in ten, but another choice of orbitals often changes a share by 10 to 60% of itself, and typically moves a centre by 0.1 eV, or by 0.3 for an early metal's d and 0.7 for a metal's p."}, "notes": ["Our DFT code projects the states on free atoms' orbitals, made orthogonal by Löwdin's method, and our own script averages over energy, so counts and shares are approximate.", "A shell's centre is the mean energy of the middle 80% of its filled states, over all its element's atoms, and its marks are the means around their 10% and 90% points. Its count includes its share of the bonds, so a formally empty shell has one too.", "Energies are from the Fermi level, and states are counted down to −12 eV, or −17 for Al 3p. A shell may have gaps between its marks, so its centre is a mean and needn't be a level. Weight in a distant band can pull a mark far out, and the centre too.", "Densities of states are of both spins, and are converged to about 5%, except beside narrow peaks and in dips. Those at the Fermi level are averaged over about 0.1 eV, so beside a steep edge they take in its tail.", "The rest of the states lies in shells that aren't named, such as most elements' outer s, or in no orbital, as between the atoms. Most metals' empty p shells aren't projected on, so their neighbours' counts and shares take in part of that weight.", "The empty d shell of Ca is projected on for the shares, and not for the counts.", "The d shell of Ca is wide enough to take in part of the neighbours' states, so its weight at the Fermi level can be too high."], "values": {"filled_shells": {"Pd 4d": {"electrons_per_atom": 9.3, "centre_eV": -4.38, "lower_mark_eV": -5.7, "upper_mark_eV": -2.9}, "Al 3p": {"electrons_per_atom": 2.3, "centre_eV": -3.48, "lower_mark_eV": -7.6, "upper_mark_eV": -0.8}}, "states_at_the_fermi_level_per_eV_per_atom": 0.17, "mean_states_per_eV_per_atom_in_ranges_from_the_fermi_level": {"−1.5 to 0 eV": 0.34, "−0.3 to 0 eV": 0.21, "0 to 0.3 eV": 0.12, "0 to 1.5 eV": 0.24}, "shares_at_the_fermi_level_percent": {"Al 3p": 52, "Ca 3d": 23, "Pd 4d": 8, "the rest": 17}, "states_at_the_fermi_level_per_eV_per_atom_of_its_element": {"Ca 3d": 0.27, "Pd 4d": 0.062, "Al 3p": 0.14}}, "structure": {"cell": {"a": 13.153, "b": 7.675, "c": 9.495}, "sites": [["Ca", "8g", 0.1621, 0.1663, 0.25], ["Pd", "4a", 0, 0, 0], ["Pd", "8e", 0.3284, 0, 0], ["Al", "4c", 0, 0.8669, 0.25], ["Al", "8f", 0, 0.3338, 0.0511], ["Al", "8g", 0.1019, 0.5566, 0.25], ["Al", "16h", 0.1668, 0.1684, 0.5758]], "relaxed_in": "r²SCAN", "starting_structure": "a guess, made by putting other elements into another crystal's structure, and relaxing or resizing it with learned potentials"}, "ground_state": {"method": "r²SCAN", "program": "our DFT code", "energy_above_hull_meV_per_atom": 0, "magnetic_order": "none"}, "notes_on_the_results": {"notes": ["Within 1.5 eV of the Fermi level the density of states, per eV and atom and averaged over about 0.1 eV, is highest (0.51) at +1.10 eV. Within 1.5 eV of the Fermi level it is lowest (0.049) at +0.65 eV."]}, "run_times": {"this_property": ["Our DFT code, r²SCAN single point with density of states, 2 runs (28 atoms, 144 k-points, 700-point k-mesh for the density of states): 67 to 78 s each on 16 vCPUs (Intel Xeon).", "Of these, the runs added for the analysis of the shells (methods run: r²SCAN) used 21 vCPU-minutes.", "Of these, the runs added for the analysis of the Fermi level (methods run: r²SCAN) used 18 vCPU-minutes.", "A calculation may also rest on runs that weren't added for it."]}}